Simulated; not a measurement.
{"formula": "Ti3TaRu4", "space_group": "I4/mmm", "property": "orbital make-up of the electronic states", "method": {"name": "r²SCAN, with Löwdin's projections of the states", "program": "our DFT code", "known_error": "In our tests on 61 crystals, our DFT code and VASP agreed within 0.05 eV on a centre and 1 point on a share nine times in ten, but another choice of orbitals often changes a share by 10 to 60% of itself, and typically moves a centre by 0.1 eV, or by 0.3 for an early metal's d and 0.7 for a metal's p."}, "notes": ["Our DFT code projects the states on free atoms' orbitals, made orthogonal by Löwdin's method, and our own script averages over energy, so counts and shares are approximate.", "A shell's centre is the mean energy of the middle 80% of its filled states, over all its element's atoms, and its marks are the means around their 10% and 90% points. Its count includes its share of the bonds, so a formally empty shell has one too.", "Energies are from the Fermi level, and states are counted down to −12 eV, or −17 for Ti 3d and Ta 5d. A shell may have gaps between its marks, so its centre is a mean and needn't be a level. Weight in a distant band can pull a mark far out, and the centre too.", "Densities of states are of both spins, and are converged to about 5%, except beside narrow peaks and in dips. Those at the Fermi level are averaged over about 0.1 eV, so beside a steep edge they take in its tail.", "The rest of the states lies in shells that aren't named, such as most elements' outer s, or in no orbital, as between the atoms. Most metals' empty p shells aren't projected on, so their neighbours' counts and shares take in part of that weight.", "These states are calculated without spin–orbit coupling, which would split Ta 5d."], "caution": "The crystal's structure or ground state is in some doubt; see the notes after the results.", "values": {"filled_shells": {"Ti 3d": {"electrons_per_atom": 2.7, "centre_eV": -3.06, "lower_mark_eV": -5.0, "upper_mark_eV": -1.0}, "Ta 5d": {"electrons_per_atom": 3.8, "centre_eV": -3.78, "lower_mark_eV": -5.4, "upper_mark_eV": -1.4}, "Ru 4d": {"electrons_per_atom": 7.4, "centre_eV": -3.5, "lower_mark_eV": -5.1, "upper_mark_eV": -2.0}}, "states_at_the_fermi_level_per_eV_per_atom": 0.3, "mean_states_per_eV_per_atom_in_ranges_from_the_fermi_level": {"−1.5 to 0 eV": 0.27, "−0.3 to 0 eV": 0.27, "0 to 0.3 eV": 0.49, "0 to 1.5 eV": 1.71}, "shares_at_the_fermi_level_percent": {"Ti 3d": 50, "Ru 4d": 27, "Ta 5d": 13, "the rest": 10}, "states_at_the_fermi_level_per_eV_per_atom_of_its_element": {"Ti 3d": 0.39, "Ta 5d": 0.32, "Ru 4d": 0.16}}, "structure": {"cell": {"a": 4.368, "c": 12.356}, "sites": [["Ti", "2a", 0, 0, 0], ["Ti", "4e", 0, 0, 0.2489], ["Ta", "2b", 0, 0, 0.5], ["Ru", "8g", 0, 0.5, 0.1261]], "relaxed_in": "r²SCAN", "starting_structure": "a guess, made by putting other elements into another crystal's structure, and relaxing or resizing it with learned potentials"}, "ground_state": {"method": "r²SCAN", "program": "our DFT code", "energy_above_hull_meV_per_atom": 1, "magnetic_order": "none"}, "notes_on_the_results": {"notes": ["Within 1.5 eV of the Fermi level the density of states, per eV and atom and averaged over about 0.1 eV, is highest (2.38) at +0.65 eV. Within 1.5 eV of the Fermi level it is lowest (0.19) at −0.55 eV.", "The remaining notes are on the crystal's structure and ground state.", "Learned potentials relaxed some other structures of this formula and put them higher, and DFT didn't calculate them, so one may still be lower."]}, "run_times": {"this_property": ["Our DFT code, r²SCAN single point with density of states (8 atoms, 9×9×9 k-mesh, 16×16×16 k-mesh for the density of states): 18 s on 16 vCPUs (AMD EPYC)."]}}